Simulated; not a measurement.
{"property": "segregation of a dopant, solute or vacancy to a planar fault", "host": "W", "host_structure": "bcc", "fault": "coherent twin boundary on (1 1 2)", "guest": "Ga on a site of W", "series": ["Guests on sites of W at the coherent twin boundary on (1 1 2) in bcc W"], "definition": "A segregation energy is that of the cell with the guest at a site, less that with it at the reference, 9.1 Å from the fault's middle. A negative one means that the fault binds the guest. The crystal is mirrored across the boundary.", "method": "r²SCAN, with plane waves and PAW, in a fixed periodic cell of 168 sites, in which the faults lie 18 Å apart and the guest 9.0 Å from its images. The learned potential PET-MAD, which knows no charge, relaxed 15 starts, with the guest or its neighbours pushed off each site. r²SCAN relaxed every atom, from each ideal site, keeping each start's symmetry, with each grain's centre held sideways. The plane waves faded out smoothly about a cutoff of 360 eV, with Gaussian smearing of 0.2 eV, and energies are taken to zero width. It was relaxed on 4×4×1 k-points, and its energy is on 7×7×2. The DFT code's search for lower electronic states ran on each final structure, on the coarser mesh, and included magnetic ones. PBEsol and RPBE repeated the main sites as single points on r²SCAN's structures, at 330 and 330 eV. The structures were scaled by 0.995 for PBEsol and 1.009 for RPBE, which brings the pure host to that functional's own volume. There is no spin–orbit coupling, and no vibration or temperature. Neighbours are listed out to 3.35 Å, or to 1.22 times the nearest one's distance if that is more.", "known_errors": "These segregation energies haven't been checked against measurements. Wider or longer cells, or denser k-meshes, moved the energies of ten substitutional solutes in nonmagnetic elemental metals by 0.005 eV (5%) on average, and at most by 0.02. Larger cells weren't tried in compounds. A search with three times the starts and no symmetry changed one of 13 cases drawn at random, none of them an interstitial, by over 0.01 eV. That was Ni in TiN, by 0.06, which can leave its site in several directions. A metal's expansion is an estimate, corrected by the finer mesh's stress and a guessed stiffness, and can differ by 0.05 Å from its relaxed structure's.", "segregation_energy_on_the_site_nearest_the_fault's_middle_eV": {"r2SCAN": 0.036, "PBEsol": 0.051, "RPBE": 0.044}, "agreement": "The methods agree on the sign. They span 0.015, or 34% of their mean size.", "lowest_site_near_the_fault": {"height_ang": -1.37, "segregation_energy_eV": {"r2SCAN": -0.351, "PBEsol": -0.294, "RPBE": -0.299}}, "sites": [{"height_ang": 0.0, "segregation_energy_eV": {"r2SCAN": 0.036, "PBEsol": 0.051, "RPBE": 0.044}, "r2SCAN": {"without_the_guest": {"neighbours_ang": "2 W at 2.744, 6 W at 2.787, 4 W at 3.190, 2 W at 3.215", "bader_charge_e": 0.02}, "neighbours_ang": "1 W at 2.762, 2 W at 2.771, 1 W at 2.799, 4 W at 2.807, 4 W at 3.138, 2 W at 3.238", "move_off_the_site_ang": 0.05, "bader_charge_e": -0.04, "segregation_on_the_coarser_mesh_eV": 0.018}}, {"height_ang": -1.37, "segregation_energy_eV": {"r2SCAN": -0.351, "PBEsol": -0.294, "RPBE": -0.299}, "r2SCAN": {"without_the_guest": {"neighbours_ang": "1 W at 2.721, 2 W at 2.729, 3 W at 2.743, 2 W at 2.788, 1 W at 3.154, 2 W at 3.161, 2 W at 3.190", "bader_charge_e": -0.02}, "neighbours_ang": "1 W at 2.703, 1 W at 2.722, 2 W at 2.737, 1 W at 2.779, 1 W at 2.785, 2 W at 2.818, 1 W at 3.081, 2 W at 3.119, 2 W at 3.175", "move_off_the_site_ang": 0.03, "bader_charge_e": -0.11, "segregation_on_the_coarser_mesh_eV": -0.374}}, {"height_ang": -2.63, "segregation_energy_eV": {"r2SCAN": 0.095}, "r2SCAN": {"without_the_guest": {"neighbours_ang": "2 W at 2.729, 3 W at 2.743, 2 W at 2.752, 1 W at 2.785, 4 W at 3.163, 1 W at 3.172, 1 W at 3.215", "bader_charge_e": 0.0}, "neighbours_ang": "2 W at 2.763, 2 W at 2.769, 3 W at 2.780, 1 W at 2.791, 2 W at 3.114, 2 W at 3.132, 1 W at 3.140, 1 W at 3.215", "move_off_the_site_ang": 0.01, "bader_charge_e": -0.06, "segregation_on_the_coarser_mesh_eV": 0.073}}, {"height_ang": -7.81, "segregation_energy_eV": {"r2SCAN": 0.018}, "r2SCAN": {"without_the_guest": {"neighbours_ang": "7 W at 2.745, 1 W at 2.749, 6 W at 3.170", "bader_charge_e": 0.0}, "neighbours_ang": "4 W at 2.771, 4 W at 2.774, 6 W at 3.137", "move_off_the_site_ang": 0.0, "bader_charge_e": -0.04, "segregation_on_the_coarser_mesh_eV": 0.022}}, {"height_ang": -9.11, "role": "the reference", "stands_at_eV": 0.0, "r2SCAN": {"without_the_guest": {"neighbours_ang": "8 W at 2.745, 6 W at 3.169", "bader_charge_e": 0.0}, "neighbours_ang": "4 W at 2.771, 4 W at 2.775, 6 W at 3.136", "move_off_the_site_ang": 0.0, "bader_charge_e": -0.04}}], "relaxation_volume_at_the_reference_from_the_cell's_pressure_r2SCAN_ang3": -1.3, "clean_fault_r2SCAN": {"energy_mJ_per_m2": 827, "expansion_along_the_normal_ang": 0.09, "volume_for_each_site_ang3": 16.0}, "perfect_crystal_r2SCAN": {"space_group": "Im-3m (229)", "unstrained_cell_to_which_the_indices_refer": {"a_ang": 3.169, "b_ang": 3.169, "c_ang": 3.169, "alpha": 90.0, "beta": 90.0, "gamma": 90.0}, "bulk_modulus_at_fixed_shape_and_sites_GPa": 319}, "structures_r2SCAN": {"about": "The atoms are those nearest the guest, in Å from it, with z along the fault's normal.", "cell_ang": [[0.0, -8.963, 0.0], [8.233, 4.482, 0.0], [0.0, 0.0, 36.425]], "at_a_height_of_0.0_ang": ["Ga 0.000 0.000 0.000", "W -2.762 0.000 0.000", "W -0.840 0.000 -2.641", "W -0.840 0.000 2.641", "W 2.799 0.000 0.000", "W 0.986 -2.244 -1.368", "W 0.986 -2.244 1.368", "W 0.986 2.244 -1.368", "W 0.986 2.244 1.368", "W -1.752 2.224 -1.353", "W -1.752 2.224 1.353", "W -1.752 -2.224 -1.353", "W -1.752 -2.224 1.353", "W 1.887 0.000 -2.632", "W 1.887 0.000 2.632", "W -3.598 0.000 -2.633", "W -3.598 0.000 2.633", "W 0.038 4.482 0.000", "W 0.079 -2.245 -3.938", "W 0.079 -2.245 3.938", "W 0.079 2.245 -3.938", "W 0.079 2.245 3.938", "W 3.727 -2.234 -1.370", "W 3.727 -2.234 1.370", "W 3.727 2.234 -1.370", "W 3.727 2.234 1.370"], "at_the_reference": ["Ga 0.000 0.000 0.000", "W -0.922 0.000 -2.611", "W 0.922 0.000 2.611", "W 2.772 0.000 -0.001", "W -2.772 0.000 0.001", "W -0.925 2.268 1.304", "W 0.925 2.268 -1.304", "W -0.925 -2.268 1.304", "W 0.925 -2.268 -1.304", "W -1.808 0.000 2.561", "W 1.808 0.000 -2.561", "W -1.814 2.217 -1.280", "W 1.814 2.217 1.280", "W -1.814 -2.217 -1.280", "W 1.814 -2.217 1.280", "W -3.656 -2.240 1.297", "W 3.656 2.240 -1.297", "W -3.656 2.240 1.297", "W 3.656 -2.240 -1.297", "W 0.000 -4.482 0.000", "W 0.004 2.244 3.884", "W -0.004 2.244 -3.884", "W 0.004 -2.244 3.884", "W -0.004 -2.244 -3.884", "W 3.669 0.000 2.587", "W -3.669 0.000 -2.587"]}, "run_times": ["r²SCAN relaxation of the perfect crystal, in the DFT code (1 atoms): 11 s on 8 vCPUs (AMD EPYC).", "a search of a boundary's structures on the learned potential PET-MAD (28 atoms): 39 s on 16 vCPUs (Intel Xeon).", "r²SCAN relaxation of a fault, with single points of it and of the perfect crystal, in the DFT code (28 atoms): 978 s on 16 vCPUs (AMD EPYC).", "a search of a guest's sites and forms on the learned potential PET-MAD (168 atoms): 51 s on 16 vCPUs (AMD EPYC 9755).", "r²SCAN runs of the wide cell without a guest, in the DFT code, 2 runs (168 atoms): 143 to 742 s each on 16 vCPUs (AMD EPYC).", "r²SCAN relaxation and single point of a guest at one site, in the DFT code, 5 runs (168 atoms): 66 to 84 s each on one H100.", "PBEsol search for the perfect crystal's volume, in the DFT code (1 atoms): 5 s on 8 vCPUs (AMD EPYC).", "PBEsol single points on r²SCAN's structures, in the DFT code, 3 runs (168 atoms): 33 to 41 s each on one H100.", "RPBE search for the perfect crystal's volume, in the DFT code (1 atoms): 5 s on 8 vCPUs (AMD EPYC).", "RPBE single points on r²SCAN's structures, in the DFT code, 3 runs (168 atoms): 30 to 40 s each on one H100."]}